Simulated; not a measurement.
{"material": "R-3m HgIn(11-20) on P6₃/mmc SrCuAs(10-10)", "family": "metals on semiconductors and insulators", "design": {"substrate": "SrCuAs", "film": "HgIn", "fit": 1}, "method": "One abrupt interface between two stoichiometric slabs in vacuum, at 0 K, with the film strained to the substrate. Indices are on the axes of each space group's standard setting. Each crystal was relaxed beforehand in r²SCAN+rVV10 in VASP. The learned potential PET-MAD ranked its faces and endings, and with D3 chose the arrangement, and but for magnetic metals and some other magnets set the film's thinning and inner displacements and each slab's far face, which DFT holds as they are. r²SCAN+rVV10 in our DFT code (PAW, 480 eV, dipole correction) relaxed up to 6 Å on each side of the interface, and the same atoms of each slab alone, for up to three pairs of endings. The values are those of the pair with the highest work of separation less the cost of its two cuts, which is the potential's less what the bare slabs gain in DFT. Band edges are those of the unstrained bulk crystals in HSE06, plus any spin–orbit shift from r²SCAN in VASP, lined up by the atoms' potentials in each slab's middle, and followed to the interface along any field there.", "check_against_measurements": {"summary": "The barriers were compared with published measurements on 249 pairs, whatever face was measured and with a pair's two barriers related by its measured gap, and were 0.45 eV off for electrons and 0.53 for holes (root mean square), with the largest misses on wide gaps. Their differences between two substrates under one metal beat predicting none, though for electrons only narrowly without the gaps of over 5 eV, but those between two metals on one substrate didn't: they were 0.44 eV off against 0.38, though 70% of those measured at 0.2 eV or more had the right sign. The works were compared with those of 62 pairs, mostly from liquid drops on ceramics or glass and then raised by 28% (the median by which the solid metals' calculated surface energies exceed their liquids' measured surface tensions), and were 0.76 J/m² too high on average, most of all on nitrides, SiC and diamond, and their differences were worse than predicting none (1.04 against 0.54 J/m²). The dipole is unchecked. Where two metals' barriers were calculated to differ by 0.65 eV or more, the measured difference was typically a third of that, so a ranking of metals is the calculation's, and may not hold in real contacts. The 25 electron barriers that were calculated at 0.6 eV or less, with 1.5 eV or more for holes, were 0.5 eV too low on average. About a fifth of the library was added after this comparison: most of its magnets, ordered alloys and semimetals, every crystal of over 24 atoms, and those with Pr, Nd or a noble gas. Eleven electron barriers with those metals, seven of them Cr's, were then 0.77 eV off, or 0.43 without Cr on BN, which was 2.2 eV too low. Three more were stopped unfinished.", "properties": {"electron barrier": {"bar": "missed, with an error in a change of substrate of 0.63 eV, against a bar of 0.40 and 1.31 for predicting no change", "least_change_taken_as_resolved": "0.65 eV"}, "hole barrier": {"bar": "missed, with an error in a change of substrate of 0.80 eV, against a bar of 0.40 and 1.71 for predicting no change", "least_change_taken_as_resolved": "0.8 eV"}}, "failed": {"a barrier's change between two metals on one substrate": "an error of 0.44 eV, against a bar of 0.40 and 0.38 for predicting no change", "work of separation": "an error in a change of 1.04 J/m², against a bar of 0.45 and 0.54 for predicting no change"}}, "known_limit": "Against measurements of liquid metals on crystals with a gap, this method's works of separation did worse than predicting no change. They are those of ideal, clean faces, and can be many times the measured ones, above all on diamond, SiC and nitrides.", "warnings": ["Nothing tests how far the two crystals would react in time, or whether this interface could be grown. Other faces, endings or oxygen contents can give very different values."], "caution": "Some of these results are doubtful; see the notes after them.", "substrate": {"formula": "SrCuAs", "space_group": "P6_3/mmc", "lattice_lengths_A": [4.242, 4.242, 8.512], "face": "(10-10)", "cells_in_the_ending": 1, "outer_planes_before_relaxing": "Cu, As at 1.2 Å, Sr₂ at 2.4 Å", "on_the_relaxed_bare_face": "each element's outermost atom lies at a depth of 0.0 Å for Cu, 0.8 Å for As and 2.1 Å for Sr", "hse06_gap_eV": 0.52, "r2scan_rvv10_gap_without_spin_orbit_coupling_eV": 0.11, "spin_orbit_coupling_included": true, "bare_ionisation_energy_eV": 3.52, "bare_electron_affinity_eV": 2.99}, "film": {"formula": "HgIn", "space_group": "R-3m", "lattice_lengths_A": [3.67, 3.67, 12.975], "face": "(11-20)", "cells_in_the_ending": 1, "outer_planes_before_relaxing": "HgIn, HgIn at 1.8 Å", "on_the_relaxed_bare_face": "each element's outermost atom lies at a depth of 0.0 Å for Hg and 0.6 Å for In", "note": "The lattice lengths are the unstrained crystal's, and the bare levels the strained film's.", "bare_work_function_eV": 4.06}, "fit": "4 cells of HgIn(11-20) on 3 of SrCuAs(10-10), with [1-10-1] along [1-21-3], in 108.3 Å² and 164 atoms; the film is strained by +0.1% and −1.6% in the plane and +1.4% along its normal", "values": {"electron_barrier_eV": 0.57, "hole_barrier_eV": -0.05, "work_of_separation_J_per_m2": 1.14, "shortest_distance_across_A": 2.66, "interface_dipole_eV": 0.49}, "standard_errors": {"electron_barrier_eV": 0.2, "hole_barrier_eV": 0.2, "interface_dipole_eV": 0.2}, "definitions": {"electron_barrier_eV": "The substrate's conduction edge less the Fermi level.", "hole_barrier_eV": "The Fermi level less the substrate's valence edge.", "work_of_separation_J_per_m2": "The energy to part the interface into two relaxed slabs, with the film still strained.", "shortest_distance_across_A": "The shortest distance between an atom of the substrate and one of the film.", "interface_dipole_eV": "How far joining raises the film's levels against the substrate's, from where a common vacuum level puts them.", "standard_errors": "Rough allowances for tied endings, a field in a slab, charge in r²SCAN's bands or a semimetal's gap on the k-mesh. They aren't statistical, and leave out the method's own error."}, "search": ["the learned potential PET-MAD, with D3's dispersion, relaxed 32 placings, and has a work of separation of 1.15 J/m² for this one", "SrCuAs ends, before relaxing and in one cell of its face, in Cu, As at 1.2 Å, Sr₂ at 2.4 Å", "HgIn ends, before relaxing and in one cell of its face, in HgIn, HgIn at 1.8 Å"], "other_endings": [], "bonding": "shortest distance across 2.66 Å (In–Cu, the film's atom first); contacts within 1.17 times their covalent radii and 0.7 Å of both atoms' shortest: In–Cu 5.5 per nm² at 2.66–2.79 Å, Hg–Cu 4.6 per nm² at 2.72–2.80 Å, In–As 2.8 per nm² at 2.88–2.99 Å, Hg–Sr 3.7 per nm² at 3.29–3.49 Å, In–Sr 2.8 per nm² at 3.45–3.93 Å", "structure": {"cell_A": [[4.242, 8.512, 0.0], [-8.484, 8.512, 0.0], [0.0, 0.0, 48.0]], "symbols": "Cu As Sr Sr Cu As Cu As Sr Sr Cu As Cu As Sr Sr Cu As Cu As Sr Sr Cu As Cu As Sr Sr Cu As Cu As Sr Sr As Cu Cu As Sr Sr Cu As Cu As Sr Sr Cu As Cu As Sr Sr Cu As Cu As Sr Sr Cu As Cu As Sr Sr Cu As Cu As Sr Sr As Cu Cu As Sr Sr Cu As Cu As Sr Sr Cu As Cu As Sr Sr Cu As Cu As Sr Sr Cu As Cu As Sr Sr Cu As Cu As Sr Sr As Cu Hg In Hg In Hg In Hg In Hg In Hg In Hg In Hg In Hg In Hg In Hg In Hg In Hg In Hg In Hg In Hg In Hg In Hg In Hg In Hg In Hg In Hg In Hg In Hg In Hg In Hg In Hg In Hg In", "substrate_atoms": 108, "positions_from_the_learned_potential_A": [[-2.12, 14.9, 6.69], [-4.24, 14.89, 7.52], [-2.12, 8.54, 8.79], [-2.12, 12.74, 8.79], [-4.24, 6.38, 9.96], [0.0, 10.64, 9.92], [-2.12, 10.64, 11.18], [-2.12, 14.9, 11.17], [-4.24, 8.51, 12.4], [-4.24, 12.77, 12.4], [-2.12, 14.9, 13.63], [-2.12, 10.64, 13.63], [-4.24, 10.64, 14.85], [-4.24, 14.9, 14.85], [-2.12, 8.51, 16.08], [-2.12, 12.77, 16.08], [-4.24, 6.38, 17.3], [-0.0, 10.64, 17.3], [-2.12, 10.64, 18.53], [-6.36, 6.38, 18.53], [-4.24, 8.51, 19.75], [-4.24, 12.77, 19.75], [-2.12, 14.9, 20.98], [-2.12, 10.64, 20.98], [-4.24, 10.64, 22.2], [-4.24, 14.9, 22.2], [-2.12, 8.5, 23.42], [-2.12, 12.78, 23.43], [-4.24, 6.38, 24.65], [-0.0, 10.63, 24.66], [-2.12, 10.64, 25.81], [-6.36, 6.4, 25.84], [-4.28, 8.52, 27.1], [-4.22, 12.84, 27.07], [-2.13, 10.62, 28.18], [-4.23, 10.81, 29.46], [2.12, 6.38, 6.69], [-0.0, 6.38, 7.52], [-6.36, 8.54, 8.79], [-6.36, 12.74, 8.79], [-4.24, 14.9, 9.96], [-4.24, 10.64, 9.92], [-6.36, 10.64, 11.18], [2.12, 6.38, 11.17], [-8.48, 8.51, 12.4], [0.0, 4.26, 12.4], [2.12, 6.38, 13.63], [-6.36, 10.64, 13.63], [0.0, 2.13, 14.85], [0.0, 6.38, 14.85], [-6.36, 8.51, 16.08], [-6.36, 12.77, 16.08], [-4.24, 14.9, 17.3], [-4.24, 10.64, 17.3], [-6.36, 10.64, 18.53], [2.12, 6.38, 18.53], [-8.48, 8.51, 19.75], [0.0, 4.26, 19.75], [2.12, 6.38, 20.98], [-6.36, 10.64, 20.98], [0.0, 2.13, 22.2], [0.0, 6.38, 22.2], [-6.36, 8.5, 23.41], [2.12, 4.27, 23.42], [-4.24, 14.92, 24.64], [-4.25, 10.65, 24.64], [-6.37, 10.62, 25.81], [2.13, 6.39, 25.85], [-4.23, 16.95, 27.22], [0.01, 4.29, 26.98], [-6.36, 10.75, 28.21], [-0.02, 2.33, 29.42], [-2.12, 6.38, 6.69], [-4.24, 6.38, 7.52], [2.12, 8.54, 8.79], [-2.12, 4.23, 8.79], [-0.0, 6.38, 9.96], [0.0, 2.13, 9.92], [-2.12, 2.13, 11.18], [-2.12, 6.38, 11.17], [0.0, 8.51, 12.4], [-4.24, 4.26, 12.4], [-2.12, 6.38, 13.63], [2.12, 10.64, 13.63], [0.0, 10.64, 14.85], [-4.24, 6.38, 14.85], [2.12, 8.51, 16.08], [-2.12, 4.26, 16.08], [-0.0, 6.38, 17.3], [-0.0, 2.13, 17.3], [-2.12, 2.13, 18.53], [-2.12, 6.38, 18.53], [0.0, 8.51, 19.75], [-4.24, 4.26, 19.75], [-2.12, 6.38, 20.98], [2.12, 10.64, 20.98], [0.0, 10.64, 22.2], [-4.24, 6.38, 22.2], [2.12, 8.5, 23.42], [-2.13, 4.26, 23.43], [-0.0, 6.41, 24.64], [-0.0, 2.1, 24.64], [2.11, 10.6, 25.8], [-2.13, 6.38, 25.85], [-0.04, 8.38, 27.2], [-4.22, 4.35, 27.21], [2.11, 10.57, 28.18], [0.02, 10.57, 29.44], [-4.23, 12.65, 41.31], [-2.11, 10.52, 41.15], [-1.06, 12.65, 39.41], [-3.18, 14.78, 39.37], [-4.24, 12.66, 37.57], [-2.12, 10.53, 37.57], [-1.05, 12.65, 35.78], [-3.17, 14.78, 35.78], [-4.02, 12.57, 34.06], [-1.79, 10.36, 34.08], [-4.18, 4.34, 30.94], [-2.13, 14.29, 32.57], [-0.2, 8.22, 30.72], [-2.04, 10.82, 31.11], [0.01, 8.39, 41.31], [2.13, 6.26, 41.15], [3.19, 8.4, 39.41], [1.07, 10.52, 39.37], [-0.0, 8.4, 37.57], [2.12, 6.27, 37.57], [3.19, 8.39, 35.78], [1.07, 10.52, 35.78], [0.52, 8.5, 33.76], [2.3, 6.07, 33.8], [-4.72, 16.05, 31.7], [2.26, 9.94, 31.08], [-4.08, 13.39, 30.35], [1.59, 5.91, 29.96], [-6.35, 8.39, 41.31], [-4.23, 6.26, 41.15], [-3.18, 8.4, 39.41], [-5.3, 10.52, 39.37], [-6.36, 8.4, 37.57], [-4.24, 6.27, 37.57], [-3.17, 8.39, 35.78], [-5.29, 10.52, 35.78], [-6.23, 8.4, 33.86], [-3.68, 5.87, 34.01], [-3.33, 8.23, 32.37], [-4.98, 10.76, 32.11], [-1.32, 4.64, 29.96], [-2.86, 7.01, 29.82], [-2.11, 4.13, 41.31], [0.01, 2.01, 41.15], [1.07, 4.14, 39.41], [-1.06, 6.27, 39.37], [-2.12, 4.14, 37.57], [-0.0, 2.02, 37.57], [1.07, 4.14, 35.78], [-1.05, 6.26, 35.78], [-2.36, 3.36, 33.25], [0.14, 1.93, 34.07], [0.94, 3.57, 31.73], [-0.73, 5.96, 32.73], [-5.9, 6.49, 29.38], [-6.71, 9.06, 30.47]], "relaxed_positions_A": [[-2.12, 14.9, 6.69], [-4.24, 14.89, 7.52], [-2.12, 8.54, 8.79], [-2.12, 12.74, 8.79], [-4.24, 6.38, 9.96], [0.0, 10.64, 9.92], [-2.12, 10.64, 11.18], [-2.12, 14.9, 11.17], [-4.24, 8.51, 12.4], [-4.24, 12.77, 12.4], [-2.12, 14.9, 13.63], [-2.12, 10.64, 13.63], [-4.24, 10.64, 14.85], [-4.24, 14.9, 14.85], [-2.12, 8.51, 16.08], [-2.12, 12.77, 16.08], [-4.24, 6.38, 17.3], [0.0, 10.64, 17.3], [-2.12, 10.64, 18.53], [-6.36, 6.38, 18.53], [-4.24, 8.51, 19.75], [-4.24, 12.77, 19.75], [-2.12, 14.9, 20.98], [-2.12, 10.64, 20.98], [-4.24, 10.64, 22.2], [-4.24, 14.9, 22.2], [-2.12, 8.5, 23.44], [-2.11, 12.78, 23.44], [-4.24, 6.38, 24.65], [0.0, 10.63, 24.65], [-2.11, 10.64, 25.79], [-6.36, 6.39, 25.84], [-4.27, 8.51, 27.1], [-4.21, 12.83, 27.09], [-2.11, 10.62, 28.16], [-4.22, 10.78, 29.43], [2.12, 6.38, 6.69], [-0.0, 6.38, 7.52], [-6.36, 8.54, 8.79], [-6.36, 12.74, 8.79], [-4.24, 14.9, 9.96], [-4.24, 10.64, 9.92], [-6.36, 10.64, 11.18], [2.12, 6.38, 11.17], [-8.48, 8.51, 12.4], [0.0, 4.26, 12.4], [2.12, 6.38, 13.63], [-6.36, 10.64, 13.63], [0.0, 2.13, 14.85], [0.0, 6.38, 14.85], [-6.36, 8.51, 16.08], [-6.36, 12.77, 16.08], [-4.24, 14.9, 17.3], [-4.24, 10.64, 17.3], [-6.36, 10.64, 18.53], [2.12, 6.38, 18.53], [-8.48, 8.51, 19.75], [0.0, 4.26, 19.75], [2.12, 6.38, 20.98], [-6.36, 10.64, 20.98], [0.0, 2.13, 22.2], [0.0, 6.38, 22.2], [-6.36, 8.5, 23.43], [2.13, 4.27, 23.43], [-4.24, 14.91, 24.64], [-4.24, 10.65, 24.64], [-6.37, 10.61, 25.82], [2.13, 6.39, 25.86], [-4.22, 16.94, 27.23], [0.01, 4.29, 27.01], [-6.35, 10.72, 28.21], [-0.01, 2.29, 29.44], [-2.12, 6.38, 6.69], [-4.24, 6.38, 7.52], [2.12, 8.54, 8.79], [-2.12, 4.23, 8.79], [-0.0, 6.38, 9.96], [0.0, 2.13, 9.92], [-2.12, 2.13, 11.18], [-2.12, 6.38, 11.17], [0.0, 8.51, 12.4], [-4.24, 4.26, 12.4], [-2.12, 6.38, 13.63], [2.12, 10.64, 13.63], [0.0, 10.64, 14.85], [-4.24, 6.38, 14.85], [2.12, 8.51, 16.08], [-2.12, 4.26, 16.08], [0.0, 6.38, 17.3], [0.0, 2.13, 17.3], [-2.12, 2.13, 18.53], [-2.12, 6.38, 18.53], [0.0, 8.51, 19.75], [-4.24, 4.26, 19.75], [-2.12, 6.38, 20.98], [2.12, 10.64, 20.98], [0.0, 10.64, 22.2], [-4.24, 6.38, 22.2], [2.12, 8.5, 23.44], [-2.13, 4.26, 23.44], [0.01, 6.4, 24.64], [0.01, 2.11, 24.63], [2.12, 10.61, 25.77], [-2.12, 6.39, 25.85], [-0.02, 8.38, 27.2], [-4.21, 4.36, 27.24], [2.13, 10.58, 28.14], [0.06, 10.58, 29.42], [-4.02, 12.57, 41.4], [-1.9, 10.44, 41.24], [-0.84, 12.57, 39.5], [-2.96, 14.7, 39.46], [-4.03, 12.58, 37.66], [-1.91, 10.45, 37.66], [-0.84, 12.57, 35.88], [-2.96, 14.7, 35.88], [-4.04, 12.59, 34.11], [-1.84, 10.45, 34.12], [-4.22, 4.33, 31.0], [-2.16, 14.31, 32.54], [-0.21, 8.18, 30.68], [-2.02, 10.71, 31.07], [0.22, 8.31, 41.4], [2.35, 6.19, 41.24], [3.4, 8.32, 39.5], [1.28, 10.44, 39.46], [0.21, 8.32, 37.66], [2.33, 6.19, 37.66], [3.4, 8.31, 35.88], [1.28, 10.44, 35.88], [0.44, 8.59, 33.75], [2.37, 6.2, 34.0], [-4.81, 16.04, 31.72], [2.23, 9.97, 31.06], [-4.1, 13.36, 30.36], [1.59, 5.91, 30.01], [-6.14, 8.31, 41.4], [-4.02, 6.19, 41.24], [-2.96, 8.32, 39.5], [-5.08, 10.44, 39.46], [-6.15, 8.32, 37.66], [-4.03, 6.19, 37.66], [-2.96, 8.31, 35.88], [-5.08, 10.44, 35.88], [-6.19, 8.45, 33.9], [-3.68, 5.86, 34.02], [-3.31, 8.25, 32.45], [-4.95, 10.85, 32.06], [-1.36, 4.59, 29.99], [-2.95, 6.97, 29.9], [-1.9, 4.06, 41.4], [0.23, 1.93, 41.24], [1.28, 4.06, 39.5], [-0.84, 6.19, 39.46], [-1.91, 4.07, 37.66], [0.21, 1.94, 37.66], [1.28, 4.06, 35.88], [-0.84, 6.19, 35.88], [-2.45, 3.3, 33.29], [0.13, 1.97, 34.15], [0.9, 3.57, 31.76], [-0.68, 5.95, 32.81], [-5.95, 6.48, 29.39], [-6.71, 9.05, 30.53]], "largest_force_eV_per_A": 0.016}, "notes_on_the_results": {"warnings": ["The Fermi level has reached r²SCAN's own valence band, whose carriers hold it back, so the barriers are less sure. The edges are read just behind the relaxed atoms.", "A negative barrier's size isn't reliable, since the edges were corrected after the charge had settled, and the k-mesh misses the band's extremum. It means that there is little or no barrier, and that the other is about the gap.", "The joined cell has rearranged, moving an atom of In in HgIn by 2.1 Å, and another search could end elsewhere.", "Alone, the slab of HgIn has rearranged, moving an atom of Hg by 2.2 Å. Its bare levels are that slab's, and the work is measured against it.", "In the joined cell, through much of the slab of HgIn, some distances between neighbours have changed by about 0.6 Å beyond any strain, so it may no longer have the structure that is named."]}, "run_times": ["structure search with the learned potential PET-MAD and D3 (164 atoms): 266 s on 16 vCPUs (AMD EPYC).", "r²SCAN+rVV10 potentials and edges of a bulk crystal in our DFT code (6 atoms): 8 s on 16 vCPUs (AMD EPYC).", "HSE06 band edges of a bulk crystal in our DFT code (6 atoms): 10 s on 16 vCPUs (AMD EPYC).", "r²SCAN+rVV10 relaxation of a slab in our DFT code, 3 runs (56 to 164 atoms): 187 to 1,344 s each on 16 vCPUs (Intel Xeon).", "r²SCAN+rVV10 single point of a slab in our DFT code (164 atoms): 401 s on 60 vCPUs (Intel Xeon).", "r²SCAN+rVV10 single point of a slab in our DFT code, 2 runs (56 to 108 atoms): 214 to 305 s each on 16 vCPUs (Intel Xeon)."]}